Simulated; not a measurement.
{"property": "local vibrational modes of a defect", "host": "bixbyite In₂O₃", "formula": "In2O3", "defect": "N on a site of O paired with Zn on a site of In", "symbol": "N_O–Zn_In", "charge": "-1", "space_group_of_the_host": "Ia-3", "series": ["Local modes of N on a site of O paired with another defect, in bixbyite In₂O₃", "Local modes of N_O–Zn_In in bixbyite In₂O₃, by charge", "Local modes of N_O–Zn_In(-1) across hosts"], "method": "Every value is calculated by DFT, and not measured, in the plane-wave PAW program VASP 6.6.1, and is in the meta-GGA r²SCAN unless it's under another method's name. The cell has 80 sites, on the lattice of r²SCAN in our DFT code, with one mean-value k-point, a cutoff of 500 eV and the PAW files In_d, N_GW_new, O_GW_new and Zn_GW. Its charge has a uniform background, and its forces no correction for that. Each run began with a rough one in PBEsol, from neutral atoms, whose mismatch in charge can set off a BRMIX warning there. The form and spin that it starts from were the lowest at this charge in HSE06, in a search of many sites, shapes and spins in our DFT code, on an earlier build, in which this charge is stable for some Fermi levels. That leaves out states whose carrier spreads into the host's bands. Such a search misses a lower form in about 4% of cases. r²SCAN relaxed that start, and moved the light atom (N#1) by ±0.02 Å along three axes. The other force constants began as the perfect supercell's in r²SCAN, with guessed springs for new bonds. Those that a local mode needs were then calculated, by further moves along it, until at least 95% of it lay along calculated moves. That analysis is by our own code. To compare methods, the screened hybrid HSE06 and the GGAs PBEsol and RPBE were each set to relax the defect in that cell, and to move it there along the highest of those modes, up to three (only the highest of a degenerate set), allowing for a small change in their shape. All keep that one lattice. Each method's own would change its values. There is no dispersion term, spin–orbit coupling, temperature or zero-point expansion of the lattice.", "lab_check": "For modes of heavier atoms, r²SCAN passed a check against 45 measured lines in semiconductors, with none in an oxide. It found no mode for one. Its harmonic values of the rest were 2.0% off on average and 9% at worst, and its changes between defects in one host were 8% off, with the right sign in 269 of the 270 that were over 3%. HSE06 was about 2% off, and PBEsol and RPBE 3 to 4% too low. Over both H and heavier atoms, 45 isotope shifts were 4.6% off. Most of the measured lines were read in abstracts, reviews and tables, and no mode in a gap of the host's bands was among them.", "known_error": "In 95 defects in oxides, nitrides and other crystals with wide gaps, a cell of about twice this size changed local modes by 0.5% on average and 2.6% at most, but for one that relaxed otherwise. A 2×2×2 k-mesh changed those of about 120 defects by 0.2% on average and 3% at most. Harder PAW files at 950 eV changed 115 defects' modes by 0.5% on average and 7% at most. Moving every atom changed three defects' by at most 0.2%. A mode near a band's edge can count as local in one cell and not in another, and one can be missed if it's weakly localised, above all in a gap, or if it lies mostly on a displaced neighbour. Under 1,000 cm⁻¹ HSE06's values, which come from its forces, are now and then rough. ", "definitions": "A local mode here lies outside the perfect crystal's phonon bands (over 1% above their top, or in a gap and 2.5% clear of them), and has at least 30% of its kinetic energy on the light atoms and their neighbours. The defect's other atoms may have modes of their own, which are given apart, and only where they were calculated and lie over 2% above the bands. The point group is that of the atoms within about 3 Å of the defect, to 0.05 Å. Modes that it makes degenerate are given as one, at their mean, since the cell's shape and its k-points can split them, and can lower the point group too. Wavenumbers are harmonic unless they're called anharmonic, and are for each element's commonest isotope. Whether a mode shows in infrared absorption or Raman scattering isn't calculated. A light atom's force constants and own wavenumbers are with every other atom held, along its three principal axes, and aren't lines of a spectrum. Its quartiles are those of the wavenumbers among which its kinetic energy along that axis is shared once all atoms move. Inside the host's bands these are rough, since they rest mostly on the perfect crystal's force constants, and are no sharp lines. A small v is a vacancy.", "notes": ["The perfect host's force constants were calculated with the PAW file In_d_GW in place of In_d."], "structure_in_r²SCAN": {"shape": "One N lies on a 4-fold site of O, with 3 In at 2.11 to 2.16 Å and 1 Zn at 2.55 Å. One Zn lies on a 6-fold site of In, with 5 O at 2.02 to 2.22 Å and 1 N at 2.55 Å. Those two atoms are 2.55 Å apart.", "point_group": "C1", "atoms_Å": {"N#1": "0.000 0.000 0.000", "In#2": "-0.860 -0.965 -1.664", "In#3": "1.662 -0.617 1.228", "In#4": "-0.848 1.567 1.220", "Zn#5": "1.416 1.636 -1.349"}, "largest_force_left_eV/Å": 0.008}, "electrons_in_r²SCAN": {"net_spin_μB": 1, "moments_in_the_atoms'_spheres_μB": {"N#1": 0.62}, "least_gap_within_one_spin_at_the_k_point_eV": 1.86, "energies_of_other_net_spins_above_it_unrelaxed_eV": {"3 μB": 2.2}}, "top_of_the_host's_phonon_bands_in_r²SCAN": "628 cm⁻¹, from the force constants of a perfect cell of 160 sites. Those lack the long-range field of the longest longitudinal optical waves, which may lie higher, or in a gap. Without that field a gap among the optical bands can also close, and a mode in it then isn't listed.", "local_modes": [{"r²SCAN_wavenumber_cm⁻¹": 680, "degeneracy": 1, "lies": "8% above the host's phonon bands", "motion": "It mainly stretches In#2–N#1.", "shares_of_its_kinetic_energy": {"N#1": 0.83, "In#2": 0.03}, "moves_for_a_longest_of_1": {"N#1": "0.36 0.39 0.84", "In#2": "-0.02 -0.03 -0.05"}, "changes_of_bonds_with_those_moves": {"N#1–In#2": 1.06, "N#1–In#3": -0.68, "N#1–In#4": -0.65}, "direction_of_N#1's_move": "22° from a ⟨111⟩ direction", "isotopes_in_r²SCAN": [{"change": "¹⁵N in place of ¹⁴N at N#1", "wavenumber_cm⁻¹": 661, "shift_cm⁻¹": -18.7}], "by_method_cm⁻¹": {"r²SCAN": 680, "HSE06": 680, "PBEsol": 646, "RPBE": 671}, "methods'_range_as_%_of_their_mean": 5.1}], "light_atoms_in_r²SCAN": [{"atom": "N#1", "neighbours_Å": {"In#2": 2.107, "In#3": 2.157, "In#4": 2.16, "Zn#5": 2.55}, "principal_axes": [{"axis": "0.37 0.39 0.84", "force_constant_eV/Å²": 21.4, "own_wavenumber_cm⁻¹": 645, "quartiles_cm⁻¹": [680, 680, 680]}, {"axis": "-0.75 0.66 0.03", "force_constant_eV/Å²": 12.0, "own_wavenumber_cm⁻¹": 483, "quartiles_cm⁻¹": [460, 490, 520]}, {"axis": "0.55 0.64 -0.54", "force_constant_eV/Å²": 4.57, "own_wavenumber_cm⁻¹": 298, "quartiles_cm⁻¹": [240, 250, 340]}]}], "bonds_by_method_Å": {"mean from N#1 to In#2, In#3 and In#4": {"r²SCAN": 2.141, "HSE06": 2.14, "PBEsol": 2.143, "RPBE": 2.141}}, "host_crystal": {"primitive_cell_Å": ["5.0785 5.0785 5.0785", "5.0785 -5.0785 -5.0785", "-5.0785 5.0785 -5.0785"], "supercell_matrices": {"80 sites": [[1, 0, 1], [0, 1, 1], [-1, -1, 0]]}}, "run_times": ["r²SCAN relaxation, force constants and local modes, in VASP, in the small cell (80 atoms): 2,817 s on 16 vCPUs (AMD EPYC).", "HSE06 relaxation and displacements, in VASP, in the small cell (80 atoms): 5,506 s on 32 vCPUs (Intel Xeon).", "PBEsol relaxation and displacements, in VASP, in the small cell (80 atoms): 1,228 s on 16 vCPUs (AMD EPYC).", "RPBE relaxation and displacements, in VASP, in the small cell (80 atoms): 1,683 s on 16 vCPUs (AMD EPYC).", "r²SCAN single point at another spin, in VASP, in the small cell (80 atoms): 237 s on 16 vCPUs (AMD EPYC)."]}